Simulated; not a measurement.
{"title": "Electromigration barriers: the Ca antisite with a vacancy in Al4Ca", "crystal": {"formula": "Al4Ca", "structure": "space group I4/mmm", "space group": "I4/mmm (139)", "r²SCAN conventional cell's edges in Å, and its angles": [4.333, 4.333, 11.192, 90.0, 90.0, 90.0]}, "method": "Plane-wave PAW DFT in our DFT code, in a periodic cell of 125 sites, at the perfect crystal's lattice at 0 K, with no spin–orbit coupling or zero-point energy. The learned potential PET-MAD proposed the starting structures, and gives none of the values. Structures and vibrations are r²SCAN's, without spin, with 0.25 eV of Gaussian smearing and k-points about 0.21 Å⁻¹ apart. Energies are single points on an interpolated mesh that is three times as fine, extrapolated from 0.15 eV of smearing to none, each with a search for lower electronic and magnetic states at 0.29 Å⁻¹. PBEsol and RPBE take those structures, scaled to their own volumes of the crystal. The smooth cutoff's middle is 360 eV in r²SCAN and 360 eV in the others. Each energy is corrected to zero pressure, by r²SCAN's stress and bulk modulus. The vibrations of form 2 and the saddle of hop 2 were run separately, in 18 minutes on an H100, and aren't among its listed runs.", "lab_check": "This method missed its lab check. The main method differed from the measured values of 12 energies of vacancies' formation and migration by 12% on average; 5 elements' activation energies of self-diffusion by 3% on average; 5 elements' diffusion coefficients at high temperatures by a factor of 6.9 on average (all too low); 7 tracers' activation energies in compounds by 27% on average (5 too high); and 4 tracers' diffusion coefficients in compounds by a factor of 110 on average (all too low). Those are in Al, Co, Cu, Mo, MoSi2, Ni2Si, Ni3Al, NiAl, TiAl and W, and we found no firm value for Ru, Rh or Ir. Only the compounds' tracers were outside our limits. Compounds were taken as exactly stoichiometric, though a slight excess of one element can move their energies by more than these misses.", "our_tests": "In r²SCAN, in five or six crystals of high symmetry, cells of over twice the size moved 24 single defects' formation energies by 2% on average (0.13 eV at most), and 10 vacancies' barriers by 2% (0.08 eV). One of those cells' 9 searches for an interstitial missed its lowest form, by 0.2 eV. Denser k-points moved such energies by under 1% on average, and prefactors by up to threefold. A second search, on another potential, repeated 20 of 20 defects' barriers, and VASP's single points differed on 13 by under 1% on average (0.04 eV at most). A search can still miss a lower form or route. ", "about": "As this defect travels it carries 2 Al atoms the other way and 1 Ca atom with it. A migration barrier is the highest saddle of the lowest route found on which the defect advances without end, over the lowest form that has the same atoms, which needn't lie on that route. How much it carries depends on its number too, so the activation energy adds its formation energy, with atoms taken from or given to the bulk. That is an effective energy at 300 °C, with the chemical potentials that the bulk's single defects set at the exact composition. Rates are from classical harmonic transition-state theory, with the forms in equilibrium with each other, and are poor for barriers under about 0.15 eV. All methods use r²SCAN's vibrations of all the free atoms, in which any mode under 1.0 THz counts as that, but for a saddle's unstable one. Diffusion is that of a walk on the listed hops. A hop with no prefactor of its own takes that of r²SCAN's limiting one, and a form with no vibrations of its own takes the entropy of r²SCAN's lowest. The walk's count of parallel paths can be threefold off. The temperatures stand for a working chip, an accelerated test and the hottest step in making its wiring, at zero pressure. The current's force isn't calculated here. Lengths are in Å, volumes in Å³, charges in e and moments in μB. Bader charges are rough, and are left out where the program found their basins unstable.", "search": {"about": "The potential tried hops of near atoms of either element into an empty site, and of two in a chain where one alone fell back. The defect had to stay within about 5 Å across, with at most three further misplaced atoms or empty sites. It sought no saddle over 7 eV. r²SCAN screened the likely hops by single points, and refined the lowest routes by climbing-image elastic bands.", "on the potential": {"forms": 52, "elastic bands": 288}, "in r²SCAN": {"single points": 24, "relaxations": 6, "elastic bands": 7}}, "effective formation energy of its lowest form, eV": {"r²SCAN": 2.11, "PBEsol": 2.07, "RPBE": 2.05, "spread": "0.07 eV, or 3% of their mean size"}, "binding energy of form 1 against its parts far apart (Al vacancy and Ca on Al's site), in eV, positive if bound": {"r²SCAN": 1.36, "PBEsol": 1.32, "RPBE": 1.21}, "supercell": [[0.0, 0.0, -11.1918], [10.8328, -10.8328, -5.5959], [-10.8328, -10.8328, 5.5959]], "perfect crystal, in r²SCAN": {"Al": {}, "Ca": {}}, "forms, with energies over each method's lowest": [{"form": 1, "energy, eV": {"r²SCAN": 0.0, "PBEsol": 0.0, "RPBE": 0.0}, "in r²SCAN": {"parts": [{"part": "Al vacancy", "site's multiplicity and symmetry": "4, 4mm", "neighbours": {"Ca": "1 at 1.28", "Al": "4 at 2.41"}, "neighbours in the perfect cell": {"Al": "1 at 2.55, 4 at 2.65"}}, {"part": "Ca on Al's site", "site's multiplicity and symmetry": "4, 4mm", "neighbours": {"Al": "8 at 3.30", "Ca": "4 at 3.34"}}], "the parts' distances from each other, from an antisite's lattice site": [2.55], "other atoms far off any site, with that distance": [["Ca", 1.27]], "structure": {"elements, in order": "Al98Ca26", "positions": [[-2.1658, -13.1771, -2.6381], [-0.1786, -15.165, -2.6368], [-0.1796, -15.1661, -8.5563], [-0.0502, -17.2818, -6.8925], [-0.0487, -17.2816, -4.3013], [2.1578, -17.3381, -8.3922], [2.1571, -12.9939, -2.7998], [2.1153, -15.1663, -1.2753], [2.1151, -15.1658, -9.9155], [4.3163, -15.1658, -2.7883], [4.3505, -10.8497, -8.3943], [4.3257, -13.01, -6.8672], [4.3249, -13.0102, -4.3252], [6.4973, -12.9961, -8.3939], [-6.482, -8.6501, -2.7978], [-6.5338, -10.799, -1.2772], [-6.5341, -10.7981, 1.2793], [-4.3387, -10.8423, -2.7995], [-4.3383, -10.8423, -8.3916], [-4.2824, -13.0504, -6.8921], [-4.2828, -13.0495, -4.3011], [-2.1668, -13.1781, -8.5557], [-2.1667, -8.6833, -2.7877], [-2.1664, -10.8847, -1.2753], [-2.1663, -10.8841, -9.9158], [0.0052, -10.8432, -2.8004], [0.0056, -10.8414, -8.3913], [-0.0504, -13.05, -6.8928], [-0.0494, -13.0501, -4.3022], [2.1577, -12.9934, -8.392], [2.149, -8.6494, -2.7976], [2.2001, -10.799, -1.2777], [2.2005, -10.7983, -9.9131], [4.3498, -10.8504, -2.7976], [4.3424, -6.5047, -8.3955], [4.2987, -8.7004, -6.8742], [4.2983, -8.7011, -4.3176], [6.4939, -8.6561, -8.3962], [6.494, -8.6576, -13.9881], [6.5104, -10.8251, -12.4627], [6.5111, -10.8244, -9.9208], [8.666, -10.815, -13.9999], [-2.1671, -17.1533, -2.6389], [8.6668, -8.6132, -6.8725], [8.6658, -8.614, -15.5129], [0.007, -19.4897, -2.8003], [2.1585, -17.3388, -2.7996], [-8.6316, -8.7007, 4.3183], [-8.6322, -8.7014, -4.3169], [-6.4824, -8.6481, 2.7983], [4.3162, -15.1661, -8.4035], [-6.5067, -6.4894, -1.2717], [-6.5073, -6.4884, 1.2703], [-4.3352, -6.5028, -2.7984], [-4.336, -6.5023, -8.3938], [-4.3219, -8.6741, -6.8669], [-4.3219, -8.6749, -4.325], [-2.1664, -8.6825, -8.4039], [-2.1668, -4.3332, -2.7978], [-2.1663, -6.5079, -1.2742], [-2.1665, -6.5071, -9.9175], [0.0028, -6.5027, -2.798], [0.0028, -6.5019, -8.3937], [-0.0112, -8.6734, -6.8668], [-0.0112, -8.6747, -4.3248], [2.149, -8.6485, -8.3939], [2.1831, -4.3334, -2.8079], [2.1742, -6.4889, -1.2709], [2.1747, -6.4882, -9.9207], [4.3416, -6.5056, -2.7966], [-6.4907, -12.9931, -2.8002], [4.3846, -4.3322, -6.8715], [4.3842, -4.3331, -4.3202], [-4.1546, -15.1659, -2.6373], [-4.1536, -15.1656, -8.5568], [6.5499, -6.449, -12.4888], [6.5487, -6.4491, -9.8977], [-2.1662, -17.1539, -8.5555], [6.4965, -12.9968, -13.9897], [-4.3416, -4.3332, -6.8698], [-4.3414, -4.3329, -4.3214], [-2.1669, -4.3326, -8.3937], [8.6662, -10.8157, -8.3835], [-2.1663, -2.1584, -1.2739], [-2.1668, -2.158, -9.9173], [0.0027, -2.1636, -2.7981], [0.0028, -2.1636, -8.3938], [0.0078, -4.3327, -6.8698], [0.0076, -4.3332, -4.3214], [2.1832, -4.3327, -8.3837], [-8.6843, -10.8496, 2.798], [2.1744, -2.1775, -1.2714], [2.1743, -2.1777, -9.9213], [-6.4902, -12.994, 2.8001], [0.0045, -19.4897, -8.3919], [-0.011, 0.008, -6.8668], [-0.0117, 0.0082, -4.3249], [-8.683, -10.8509, -2.7974], [-2.1664, -15.1665, -5.5974], [0.1924, -17.5241, -0.0008], [2.1439, -15.1659, -5.5963], [4.3274, -13.0027, -11.1911], [-6.4733, -10.8594, -5.5963], [-4.5248, -12.8073, 0.0013], [-2.1662, -10.8567, -5.5963], [0.1918, -12.8082, 0.0005], [2.1403, -10.8591, -5.5962], [4.3589, -8.6402, -11.1917], [6.5039, -10.8264, -5.5961], [8.6662, -8.6419, -11.1907], [-8.6924, -8.6401, -0.0011], [-6.505, -6.4962, -5.5952], [-4.3288, -8.6723, 0.0005], [-2.1667, -6.4979, -5.5958], [-0.0038, -8.6719, 0.0], [2.1722, -6.4957, -5.5958], [4.3562, -4.3329, -11.1919], [6.3071, -6.6913, -5.5962], [-4.3316, -4.333, -0.0003], [-2.1668, -2.1679, -5.5956], [-0.0015, -4.333, -0.0001], [2.1719, -2.1702, -5.5951], [-0.0042, 0.0059, 0.0004], [-2.1666, -15.1656, -0.0023]]}}}, {"form": 2, "energy, eV": {"r²SCAN": 0.16, "PBEsol": 0.35, "RPBE": 0.18}, "in r²SCAN": {"parts": [{"part": "Al vacancy", "site's multiplicity and symmetry": "4, 4mm"}, {"part": "Ca on Al's site", "site's multiplicity and symmetry": "4, -4m2"}], "the parts' distances from each other, from an antisite's lattice site": [2.65], "other atoms far off any site, with that distance": [["Ca", 0.99]], "its vibrations' entropy over form 1's, with thermal expansion, in k": -0.6, "its share of these defects at 300 °C": 0.14}}, {"form": 3, "energy, eV": {"r²SCAN": 1.38, "PBEsol": 1.25, "RPBE": 1.18}, "in r²SCAN": {"parts": [{"part": "Al vacancy", "site's multiplicity and symmetry": "4, -4m2"}, {"part": "Ca on Al's site", "site's multiplicity and symmetry": "4, -4m2"}], "the parts' distances from each other, from an antisite's lattice site": [6.13], "other atoms far off any site, with that distance": [["Al", 0.71], ["Al", 0.71], ["Al", 0.62], ["Al", 0.62]]}}, {"form": 4, "energy, eV": {"r²SCAN": 1.41, "PBEsol": 1.42, "RPBE": 1.25}, "in r²SCAN": {"parts": [{"part": "Al vacancy", "site's multiplicity and symmetry": "4, 4mm"}, {"part": "Ca on Al's site", "site's multiplicity and symmetry": "4, -4m2"}], "the parts' distances from each other, from an antisite's lattice site": [5.08]}}, {"form": 5, "energy, eV": {"r²SCAN": 1.47, "PBEsol": 1.6, "RPBE": 1.36}, "in r²SCAN": {"parts": [{"part": "Al vacancy", "site's multiplicity and symmetry": "4, -4m2"}, {"part": "Ca on Al's site", "site's multiplicity and symmetry": "4, -4m2"}], "the parts' distances from each other, from an antisite's lattice site": [3.06], "other atoms far off any site, with that distance": [["Ca", 1.52]]}}, {"form": 6, "energy, eV": {"r²SCAN": 2.03, "PBEsol": 2.03, "RPBE": 1.84}, "in r²SCAN": {"parts": [{"part": "Al vacancy", "site's multiplicity and symmetry": "4, 4mm"}, {"part": "Ca on Al's site", "site's multiplicity and symmetry": "4, 4mm"}], "the parts' distances from each other, from an antisite's lattice site": [5.03], "other atoms far off any site, with that distance": [["Ca", 0.73], ["Al", 0.67]]}}], "hops, with energies likewise": [{"hop": 1, "from form": 2, "to form": 2, "moves": ["Al goes 2.67 Å, from Al's site to Al's site", "Al goes 2.67 Å, from Al's site to Al's site", "Ca goes 2.07 Å along about ⟨110⟩"], "saddle, eV": {"r²SCAN": 1.21, "PBEsol": 1.08, "RPBE": 1.02}}, {"hop": 2, "from form": 4, "to form": 2, "moves": ["Al goes 2.24 Å, from Al's site to Al's site", "Al goes 2.11 Å, from Al's site to Al's site"], "saddle, eV": {"r²SCAN": 1.41, "PBEsol": 1.4, "RPBE": 1.24}, "r²SCAN Vineyard prefactor from form 1, THz": 0.44}, {"hop": 3, "from form": 4, "to form": 3, "moves": ["Al goes 1.62 Å"], "saddle, eV": {"r²SCAN": 1.48, "PBEsol": 1.38, "RPBE": 1.28}, "r²SCAN Vineyard prefactor from form 1, THz": 0.79}, {"hop": 4, "from form": 2, "to form": 5, "moves": ["Al goes 3.33 Å, from Al's site to Al's site", "Ca goes 1.35 Å"], "saddle, eV": {"r²SCAN": 1.91, "PBEsol": 1.88, "RPBE": 1.68}}, {"hop": 5, "from form": 6, "to form": 2, "moves": ["Al goes 2.2 Å along about ⟨201⟩, from Al's site to Al's site", "Al goes 2.13 Å along about ⟨001⟩, from Al's site to Al's site", "Ca goes 1.4 Å along about ⟨100⟩, from Al's site to off the sites"], "saddle, eV": {"r²SCAN": 2.08, "PBEsol": 1.94, "RPBE": 1.83}}, {"hop": 6, "from form": 6, "to form": 1, "moves": ["Al goes 2.49 Å, from Al's site to Al's site", "Al goes 2.45 Å, from Al's site to Al's site", "Ca goes 2.0 Å along about ⟨001⟩, from Al's site to off the sites"], "saddle, eV": {"r²SCAN": 2.37, "PBEsol": 2.26, "RPBE": 2.09}, "r²SCAN Vineyard prefactor from form 1, THz": 23.0}], "directions": {"in the basal plane": {"the hops in one period of r²SCAN's route, each in some orientation and sense": [3, 3, 2, 1, 2, 3, 3, 2, 1, 2], "limiting hop": {"r²SCAN": 3, "PBEsol": 2, "RPBE": 3}, "migration barrier, eV": {"r²SCAN": 1.48, "PBEsol": 1.4, "RPBE": 1.28, "spread": "0.21 eV, or 15% of their mean size"}, "form 1 isn't on this route, whose barrier from its own lowest form is, in eV": {"r²SCAN": 1.32, "PBEsol": 1.05, "RPBE": 1.09}, "activation energy, with its formation, eV": {"r²SCAN": 3.6, "PBEsol": 3.47, "RPBE": 3.32, "spread": "0.27 eV, or 8% of their mean size"}, "r²SCAN migration volume": 13.8, "rates": {"r²SCAN unstable mode, i THz": 1.9, "r²SCAN Vineyard prefactor from form 1, in the fixed cell, THz": 0.79, "prefactor with thermal expansion, as used, THz": 15.0, "prefactor in a method with another limiting hop or lowest form, from r²SCAN's vibrations of those, with thermal expansion, as used, THz": {"PBEsol": 15.0}, "log10 of the passages over one such saddle each way, per second, over the number of defects in the lowest form": {"100 °C": {"r²SCAN": -6.8, "PBEsol": -5.8, "RPBE": -4.1, "spread": 2.7}, "300 °C": {"r²SCAN": 0.1, "PBEsol": 0.8, "RPBE": 2.0, "spread": 1.9}, "400 °C": {"r²SCAN": 2.1, "PBEsol": 2.7, "RPBE": 3.6, "spread": 1.5}}}, "log10 of the defect's own diffusion coefficient at 300 °C, in cm²/s": {"r²SCAN": -14.7, "PBEsol": -14.1, "RPBE": -13.0}, "limiting saddle, in r²SCAN": {"moving atoms": [{"element": "Al", "off the straight line": 0.02, "neighbours": {"Al": "1 at 2.63, 1 at 2.66, 1 at 2.83, 1 at 2.91, 1 at 2.93, 1 at 3.07, 1 at 3.25", "Ca": "1 at 3.23, 1 at 3.28"}}], "structure": {"elements, in order": "Al98Ca26", "positions": [[-2.1879, -15.4698, -1.2365], [-2.147, -15.2368, -9.8862], [-0.0306, -15.157, -2.8286], [0.0482, -15.3133, -8.3442], [0.0768, -17.3474, -6.5065], [2.1121, -17.3527, -8.342], [2.2071, -13.0927, -2.742], [2.1688, -15.4894, -1.4063], [2.167, -15.2461, -9.9988], [4.3722, -15.1292, -2.8025], [4.3488, -10.8204, -8.402], [4.3505, -12.998, -6.8978], [4.3512, -12.9856, -4.3417], [6.5194, -13.0069, -8.4017], [-6.538, -8.6387, -2.8074], [-6.5136, -10.8198, -1.2838], [-6.5388, -10.8376, 1.2607], [-4.3474, -10.8153, -2.8027], [-4.3643, -10.7989, -8.4032], [-4.3755, -12.987, -6.9142], [-4.5111, -12.983, -4.3992], [-2.1655, -13.0187, -8.408], [-2.1719, -8.5787, -2.8277], [-2.1741, -10.6259, -1.2103], [-2.1731, -10.8068, -9.8945], [0.0034, -10.8212, -2.8058], [0.015, -10.8111, -8.4011], [0.0496, -13.0233, -6.9436], [0.1616, -12.9949, -4.4122], [2.2098, -13.0542, -8.4728], [2.1595, -8.6948, -2.7852], [2.1737, -10.8728, -1.2737], [2.1843, -10.8339, -9.927], [4.3369, -10.8453, -2.8009], [4.4158, -6.488, -8.4197], [4.3383, -8.6474, -6.8696], [4.3231, -8.6792, -4.3209], [6.5039, -8.6885, -8.3918], [6.5054, -8.6757, -13.9861], [6.498, -10.8475, -12.4656], [6.5082, -10.8489, -9.9284], [8.6635, -10.8399, -13.9969], [-1.7653, -17.3974, -3.0318], [8.6631, -8.6147, -6.8762], [8.6916, -8.6541, -15.4886], [-0.0515, -19.5628, -2.8345], [1.2749, -17.3457, -3.4848], [-8.6872, -8.3619, 4.1829], [-8.6829, -8.6291, -4.3991], [-6.478, -8.6923, 2.7972], [4.3057, -15.2026, -8.4062], [-6.5236, -6.5038, -1.2102], [-6.826, -6.4997, 1.3799], [-4.354, -6.4974, -2.7681], [-4.4471, -6.4871, -8.4301], [-4.3311, -8.6339, -6.8649], [-4.3542, -8.6538, -4.3231], [-2.1567, -8.6453, -8.3569], [-2.1739, -4.3062, -2.7955], [-2.177, -6.45, -1.2522], [-2.2178, -6.4869, -9.8913], [-0.0165, -6.4965, -2.7875], [0.0006, -6.4853, -8.4039], [0.0208, -8.6458, -6.8678], [0.0111, -8.6572, -4.3301], [2.1801, -8.6693, -8.3969], [2.1505, -4.323, -2.7853], [2.1674, -6.5099, -1.2697], [2.2076, -6.4947, -9.9089], [4.3485, -6.5238, -2.7775], [-6.564, -13.0054, -2.774], [4.3036, -4.3527, -6.8543], [4.3092, -4.3662, -4.3165], [-4.387, -15.169, -2.797], [-4.3426, -15.1905, -8.3943], [6.5284, -6.5166, -12.4481], [6.6671, -6.513, -9.8902], [-2.0335, -17.3677, -8.2659], [6.5079, -13.0076, -13.9939], [-4.3181, -4.3433, -6.864], [-4.3372, -4.3419, -4.3179], [-2.1593, -4.3122, -8.3851], [8.6667, -10.8335, -8.3848], [-2.1685, -2.1554, -1.2634], [-2.1718, -2.1661, -9.9278], [-0.0204, -2.1707, -2.8016], [-0.0212, -2.1703, -8.3964], [0.0001, -4.3307, -6.8627], [-0.0088, -4.3353, -4.3218], [2.1543, -4.3131, -8.3965], [-8.6921, -10.7503, 2.8267], [2.1509, -2.1248, -1.288], [2.1272, -2.1568, -9.9337], [-6.5398, -13.0115, 2.7573], [0.0407, -19.3927, -8.3289], [0.0025, 0.0087, -6.8994], [-0.0037, -0.0247, -4.3503], [-8.672, -10.8019, -2.8385], [-2.1616, -15.158, -5.7022], [-0.0243, -17.3802, 0.0932], [2.2233, -15.1089, -5.6859], [4.3146, -13.0363, -11.1894], [-6.57, -10.7848, -5.6481], [-4.3801, -13.0107, 0.1211], [-2.1617, -10.8132, -5.6829], [0.0548, -13.0563, 0.0952], [2.2076, -10.8236, -5.6583], [4.3556, -8.6643, -11.1875], [6.5114, -10.819, -5.5905], [8.6773, -8.6998, -11.2199], [-8.6543, -8.7392, -0.0491], [-6.452, -6.5072, -5.5598], [-4.3872, -8.6011, 0.0587], [-2.1614, -6.5003, -5.6033], [0.0116, -8.6176, 0.056], [2.1623, -6.504, -5.5916], [4.3076, -4.3482, -11.2423], [6.4706, -6.5556, -5.5147], [-4.3664, -4.3453, 0.0068], [-2.1682, -2.1735, -5.6061], [0.0, -4.3329, 0.0051], [2.1617, -2.174, -5.5973], [0.0048, 0.0446, -0.0146], [-2.1748, -13.0292, -2.7439]]}}}, "along c": {"the hops in one period of r²SCAN's route, each in some orientation and sense": [6, 6, 5, 4, 4, 5], "limiting hop": {"r²SCAN": 6, "PBEsol": 6, "RPBE": 6}, "migration barrier, eV": {"r²SCAN": 2.37, "PBEsol": 2.26, "RPBE": 2.09, "spread": "0.28 eV, or 12% of their mean size"}, "activation energy, with its formation, eV": {"r²SCAN": 4.49, "PBEsol": 4.33, "RPBE": 4.14, "spread": "0.35 eV, or 8% of their mean size"}, "r²SCAN migration volume": 17.5, "rates": {"r²SCAN unstable mode, i THz": 2.1, "r²SCAN Vineyard prefactor from form 1, in the fixed cell, THz": 23.0, "modes too soft to be harmonic, which count as 1.0 THz, with a slightly unstable one negative": [0.8, 1.0], "prefactor with thermal expansion, as used, THz": 920.0, "log10 of the passages over one such saddle each way, per second, over the number of defects in the lowest form": {"100 °C": {"r²SCAN": -17.1, "PBEsol": -15.6, "RPBE": -13.3, "spread": 3.8}, "300 °C": {"r²SCAN": -5.9, "PBEsol": -4.9, "RPBE": -3.5, "spread": 2.4}, "400 °C": {"r²SCAN": -2.8, "PBEsol": -2.0, "RPBE": -0.7, "spread": 2.1}}}, "log10 of the defect's own diffusion coefficient at 300 °C, in cm²/s": {"r²SCAN": -20.2, "PBEsol": -19.1, "RPBE": -17.7}, "limiting saddle, in r²SCAN": {"moving atoms": [{"element": "Al", "off the straight line": 0.0, "neighbours": {"Al": "2 at 2.64, 1 at 2.91, 2 at 3.00, 2 at 3.07", "Ca": "2 at 3.23"}}, {"element": "Al", "off the straight line": 0.05, "neighbours": {"Al": "2 at 2.64, 1 at 2.74, 1 at 2.91", "Ca": "1 at 3.04, 2 at 3.28"}}, {"element": "Ca", "off the straight line": 0.08, "neighbours": {"Al": "1 at 2.91, 2 at 2.92, 1 at 2.96, 1 at 3.04", "Ca": "2 at 3.52, 2 at 3.59"}}], "structure": {"elements, in order": "Al98Ca26", "positions": [[-2.1346, -12.5848, -2.9927], [-1.8122, -15.1657, -9.7853], [0.5687, -15.1658, -2.9377], [1.0302, -15.1658, -9.1557], [0.0255, -17.0009, -7.0015], [0.0602, -17.3011, -4.3682], [2.2316, -17.3876, -8.404], [2.2304, -13.0507, -2.7203], [2.1112, -15.1658, -0.8394], [4.2005, -15.1658, -2.6924], [4.3572, -10.8318, -8.3718], [4.3615, -13.0428, -6.8708], [4.3492, -13.0288, -4.3053], [6.5248, -12.9931, -8.3859], [-6.4756, -8.6671, -2.7759], [-6.4748, -10.8441, -1.2633], [-6.4965, -10.8209, 1.275], [-4.2999, -10.7736, -2.7939], [-4.3386, -10.8365, -8.3796], [-4.3629, -13.0048, -6.8412], [-4.3561, -12.9749, -4.2933], [-2.2048, -12.9794, -8.3534], [-2.1613, -8.6276, -2.7984], [-2.1523, -10.755, -1.2118], [-2.1424, -10.8009, -9.861], [-0.0021, -10.7942, -2.8317], [0.0335, -10.9193, -8.3298], [0.0255, -13.3308, -7.0015], [0.0603, -13.0305, -4.3683], [2.2316, -12.9439, -8.404], [2.1648, -8.6539, -2.8006], [2.1592, -10.8156, -1.2756], [2.1842, -10.7958, -9.9121], [4.3242, -10.8469, -2.7991], [4.283, -6.4751, -8.3779], [4.3579, -8.6548, -6.8592], [4.3363, -8.6779, -4.3209], [6.5327, -8.7252, -8.3898], [6.4942, -8.6625, -13.9756], [6.4837, -10.8377, -12.4609], [6.5084, -10.8441, -9.9278], [8.655, -10.8725, -13.9706], [-2.1348, -17.7466, -2.9926], [8.6804, -8.7439, -6.8078], [8.6903, -8.6979, -15.457], [-0.0021, -19.5373, -2.8317], [2.2303, -17.281, -2.7203], [-8.6736, -8.6834, 4.3203], [-8.6486, -8.703, -4.3162], [-6.5085, -8.6519, 2.7968], [4.0297, -15.1658, -8.5169], [-6.4713, -6.4561, -1.2749], [-6.4836, -6.4699, 1.2906], [-4.308, -6.5058, -2.79], [-4.3241, -6.4846, -8.384], [-4.3491, -8.6613, -6.865], [-4.3243, -8.6547, -4.3318], [-2.1778, -8.6262, -8.3746], [-2.2253, -4.333, -2.8147], [-2.1638, -6.4776, -1.2574], [-2.1586, -6.4783, -9.911], [-0.011, -6.4987, -2.7875], [-0.0012, -6.4948, -8.379], [0.0061, -8.6911, -6.875], [0.0012, -8.6431, -4.3365], [2.1844, -8.6449, -8.3751], [2.1663, -4.3331, -2.7929], [2.152, -6.4988, -1.2631], [2.1555, -6.4914, -9.9167], [4.3177, -6.5249, -2.7773], [-6.5498, -13.0238, -2.782], [4.2624, -4.3331, -6.7818], [4.4022, -4.333, -4.2465], [-4.6901, -15.166, -2.9097], [-4.1748, -15.1658, -8.4029], [6.4699, -6.4941, -12.4373], [6.4766, -6.5241, -9.8894], [-2.2047, -17.3522, -8.3535], [6.5087, -13.0144, -13.9799], [-4.3846, -4.3331, -6.8427], [-4.4794, -4.333, -4.2841], [-2.2051, -4.333, -8.3641], [8.6715, -10.8713, -8.3944], [-2.1637, -2.1884, -1.2574], [-2.1586, -2.1876, -9.9111], [-0.011, -2.1673, -2.7875], [-0.0012, -2.1713, -8.3791], [-0.0315, -4.3331, -6.8485], [-0.0278, -4.333, -4.3051], [2.1301, -4.333, -8.3739], [-8.668, -10.845, 2.7953], [2.1519, -2.1674, -1.2631], [2.1555, -2.1746, -9.9168], [-6.5151, -12.9738, 2.8186], [0.0335, -19.4123, -8.3299], [0.0062, 0.0251, -6.8751], [0.0013, -0.0229, -4.3365], [-8.6483, -10.8539, -2.7792], [-2.2219, -15.1658, -5.5193], [0.0441, -17.4884, 0.0245], [2.2757, -15.1659, -5.6452], [4.3249, -12.9737, -11.1797], [-6.5125, -10.8246, -5.6082], [-4.3294, -12.9719, 0.0394], [-2.1463, -10.8146, -5.6768], [0.0441, -12.8432, 0.0245], [2.1843, -10.848, -5.6233], [4.3203, -8.6743, -11.2042], [6.4999, -10.851, -5.5658], [8.6865, -8.6843, -11.2727], [-8.6484, -8.6507, -0.0274], [-6.5078, -6.5252, -5.5838], [-4.3329, -8.6478, 0.0301], [-2.1934, -6.4842, -5.5902], [0.0041, -8.6428, 0.0261], [2.1622, -6.4983, -5.5684], [4.3009, -4.3331, -11.244], [6.5035, -6.5268, -5.5566], [-4.3276, -4.333, 0.0065], [-2.1934, -2.1818, -5.5902], [-0.0004, -4.333, 0.0023], [2.1622, -2.1678, -5.5684], [0.0042, -0.0232, 0.0261], [-2.029, -15.1656, -1.6248]]}}}}, "for reference, copper's vacancy, calculated alike": {"migration barrier, eV": {"r²SCAN": 0.81, "PBEsol": 0.82, "RPBE": 0.69}, "activation energy, with its formation, eV": {"r²SCAN": 1.96, "PBEsol": 2.07, "RPBE": 1.68}}, "run_times": ["r²SCAN relaxation of the crystal, and its stresses in each functional, in our DFT code (5 atoms): 65 s on 16 vCPUs (AMD EPYC).", "r²SCAN relaxation in our DFT code (125 atoms): 7 s on one H200.", "r²SCAN single point, with a search for lower electronic states, in our DFT code (125 atoms): 16 s on one H200.", "PBEsol single point, with a search for lower electronic states, in our DFT code (125 atoms): 11 s on one H200.", "RPBE single point, with a search for lower electronic states, in our DFT code (125 atoms): 11 s on one H200.", "r²SCAN vibrations in our DFT code, 2 runs (125 atoms): 11 to 12 s each on one H200.", "search for forms and paths on a learned potential (124 atoms): 4,175 s on 16 vCPUs (AMD EPYC).", "r²SCAN single points on proposed structures in our DFT code, 4 runs (124 atoms): 14 to 16 s each on one H100.", "r²SCAN relaxation in our DFT code, 6 runs (124 atoms): 8 to 11 s each on one H100.", "r²SCAN climbing-image elastic band in our DFT code, 7 runs (124 atoms): 21 to 32 s each on one H100.", "r²SCAN single point, with a search for lower electronic states, in our DFT code, 12 runs (124 atoms): 16 to 22 s each on one H100.", "PBEsol single point, with a search for lower electronic states, in our DFT code, 12 runs (124 atoms): 13 to 18 s each on one H100.", "RPBE single point, with a search for lower electronic states, in our DFT code, 12 runs (124 atoms): 12 to 17 s each on one H100.", "r²SCAN vibrations, for some of the atoms, in our DFT code, 15 runs (124 atoms): 41 to 97 s each on one H100."]}